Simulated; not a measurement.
{"formula": "Ba2Al6O11", "space_group": "Pnnm", "property": "a calculation that gave no result", "of": {"calculation": "a search for hops corrected by DFT", "settings": {"ion": "O", "by": "vacancy", "directions": 3}}, "method": {"name": "a search for hops corrected by DFT, for the crystal as relaxed in r²SCAN", "program": "UPET 0.3.1, and the DFT code"}, "notes": ["The remaining notes are on the crystal's structure and ground state.", "The gap in r²SCAN is typically 20 to 30% too narrow, by our tests."], "structure": {"cell": {"a": 4.923, "b": 22.766, "c": 8.483}, "sites": [["Ba", "4g", 0.0305, 0.1558, 0], ["Ba", "4g", 0.3936, 0.6386, 0], ["Al", "2a", 0, 0, 0], ["Al", "2c", 0, 0.5, 0], ["Al", "4e", 0, 0, 0.3327], ["Al", "8h", 0.011, 0.4274, 0.3194], ["Al", "8h", 0.1129, 0.2869, 0.2039], ["O", "4g", 0.0649, 0.2953, 0], ["O", "4g", 0.3274, 0.4579, 0], ["O", "4g", 0.3338, 0.0565, 0], ["O", "8h", 0.011, 0.3501, 0.3058], ["O", "8h", 0.0365, 0.7792, 0.2644], ["O", "8h", 0.1519, 0.9538, 0.1626], ["O", "8h", 0.1763, 0.5461, 0.1601]], "relaxed_in": "r²SCAN", "starting_structure": "a guess, made by putting other elements into another crystal's structure, and relaxing or resizing it with learned potentials"}, "ground_state": {"method": "r²SCAN", "program": "dft", "energy_above_hull_meV_per_atom": 0, "magnetic_order": "none"}, "notes_on_the_results": {"notes": ["No barrier is given for O by vacancies in all three directions, since DFT didn't settle the saddle in 10 steps from the learned potential's structure. The search ran in the learned potential PET-MAD, in a supercell of 152 atoms that repeats every 9.8 Å, with the crystal's lattice held. The vacancy is made by removing O²⁻, against a uniform background charge. As the potential relaxes it in this supercell, without DFT, the vacancy is lowest at O2. It is 0.51 eV higher at O5, 0.66 eV higher at O1, 0.66 eV higher at O3 and 0.68 eV higher at O4. In r²SCAN, O2 is the lowest, and O3 is 0.49 eV higher, O4 is 1.80 eV higher, O5 is 2.36 eV higher and O1 is 2.71 eV higher. As DFT relaxed O5, an atom moved 1.1 Å, so its energy may be another form's. As DFT relaxed O4, an atom moved 1.1 Å, so its energy may be another form's. Energies are counted from the vacancy's lowest form, and the potential's values, in the same supercell, are in brackets. Those values, all of the potential's other figures below and the lengths of the hops come from structures that the potential relaxed and DFT didn't. The vacancy's hops calculated in r²SCAN are one from the split form on O7/O7 to O4, in which 2 atoms move together, by 2.82 and 1.39 Å, with its saddle at 2.59 eV (2.79); one from O4 to O5, of 3.20 Å, at 3.26 eV (3.34); one from O5 to O5, of 2.81 Å, at 3.69 eV (3.19). DFT's steps broke off before they had settled the saddle at 3.69 eV and the saddle at 3.26 eV, so each of those energies is only the last step's, and is no result. The potential's own energies, on structures that it relaxed and DFT didn't, give 3.34 eV in this supercell. DFT has no energy for the saddle that limits the path, so none of its figures counts as a value. The potential's own figures are also in doubt, since the vacancy's forms shift against each other by 0.33 eV between supercells of 152 and 304 atoms. Within one search, any second potential only recalculates the energies, with no atom moved, and its figures aren't given here."]}, "run_times": {"this_calculation": ["The learned potential PET-MAD, relaxations and nudged elastic bands for a vacancy's hops, then single points of the smaller cell in PET-OMat (151 atoms, at least 28 paths, minima and saddles relaxed again with 303 atoms): 3.7 h on 16 vCPUs (AMD EPYC).", "The learned potential PET-MAD, finite-difference Hessian to precondition DFT's steps, 8 runs (151 atoms): 4.4 to 4.6 min each on 4 vCPUs (AMD EPYC), summing to 36 min.", "r²SCAN single point, 55 runs (151 atoms, 1 k-point, charged cell): 17 to 60 s each on 16 vCPUs (Intel Xeon), summing to 29 min.", "Together these used 69 vCPU-hours."]}}